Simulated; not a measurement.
{"formula": "Ac3O4Br", "space_group": "Cmcm", "property": "band gap", "method": {"name": "HSE06, without phonons or spin–orbit coupling, but for the values that name the coupling", "program": "dft", "known_error": "In our tests on crystals other than halides to which it gave 4 to 6 eV, HSE06 missed 14 measured band gaps by 0.4 eV on average, nearly always too narrow, and 28 edges of absorption by as much, either way."}, "notes": ["The change that spin–orbit coupling makes to the gap is from HSE06 made self-consistent with it."], "values": {"band_gap_eV": 4.27, "gap_type": "direct", "valence_top_at": "Γ", "conduction_bottom_at": "Γ", "least_direct_gap_eV": 4.27, "band_gap_with_spin_orbit_eV": 4.14, "least_direct_gap_with_spin_orbit_eV": 4.14}, "structure": {"cell": {"a": 4.412, "b": 13.091, "c": 12.849}, "sites": [["Ac", "4c", 0, 0.3774, 0.25], ["Ac", "8f", 0, 0.3241, 0.6006], ["O", "4c", 0, 0.5619, 0.25], ["O", "4c", 0, 0.7954, 0.25], ["O", "8f", 0, 0.2659, 0.0903], ["Br", "4a", 0, 0, 0]], "relaxed_in": "r²SCAN", "starting_structure": "a guess, made by putting other elements into another crystal's structure, and relaxing or resizing it with learned potentials"}, "ground_state": {"method": "r²SCAN", "program": "dft", "energy_above_hull_meV_per_atom": 11, "band_gap_eV": 3.45, "band_gap_with_spin_orbit_eV": 3.33, "magnetic_order": "none"}, "run_times": {"this_property": ["HSE06 single point with band energies (16 atoms, 12 k-points, bands at 4 k-points): 14 s on 32 vCPUs (AMD EPYC).", "HSE06 single point (16 atoms, 12 k-points): 14 s on 16 vCPUs (AMD EPYC).", "HSE06+SOC single point (16 atoms, 12 k-points): 8.1 min on 32 vCPUs (Intel Xeon).", "Together these used 4.5 vCPU-hours."]}}